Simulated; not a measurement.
{"material": "Fm-3m NbN(100) on P-43n Ag₃PO₄(100)", "family": "metals on semiconductors and insulators", "design": {"substrate": "Ag3PO4", "film": "NbN", "fit": 1}, "method": "One abrupt interface between two stoichiometric slabs in vacuum, at 0 K, with the film strained to the substrate. Indices are on the axes of each space group's standard setting. Each crystal was relaxed beforehand in r²SCAN+rVV10 in VASP. The learned potential PET-MAD ranked its faces and endings, and with D3 chose the arrangement, and but for magnetic metals and some other magnets set the film's thinning and inner displacements and each slab's far face, which DFT holds as they are. r²SCAN+rVV10 in our DFT code (PAW, 480 eV, dipole correction) relaxed up to 6 Å on each side of the interface, and the same atoms of each slab alone, for up to three pairs of endings. The values are those of the pair with the highest work of separation less the cost of its two cuts, which is the potential's less what the bare slabs gain in DFT. Band edges are those of the unstrained bulk crystals in HSE06, plus any spin–orbit shift from r²SCAN in VASP, lined up by the atoms' potentials in each slab's middle, and followed to the interface along any field there.", "check_against_measurements": {"summary": "The barriers were compared with published measurements on 249 pairs, whatever face was measured and with a pair's two barriers related by its measured gap, and were 0.45 eV off for electrons and 0.53 for holes (root mean square), with the largest misses on wide gaps. Their differences between two substrates under one metal beat predicting none, though for electrons only narrowly without the gaps of over 5 eV, but those between two metals on one substrate didn't: they were 0.44 eV off against 0.38, though 70% of those measured at 0.2 eV or more had the right sign. The works were compared with those of 62 pairs, mostly from liquid drops on ceramics or glass and then raised by 28% (the median by which the solid metals' calculated surface energies exceed their liquids' measured surface tensions), and were 0.76 J/m² too high on average, most of all on nitrides, SiC and diamond, and their differences were worse than predicting none (1.04 against 0.54 J/m²). The dipole is unchecked. Where two metals' barriers were calculated to differ by 0.65 eV or more, the measured difference was typically a third of that, so a ranking of metals is the calculation's, and may not hold in real contacts. The 25 electron barriers that were calculated at 0.6 eV or less, with 1.5 eV or more for holes, were 0.5 eV too low on average. About a fifth of the library was added after this comparison: most of its magnets, ordered alloys and semimetals, every crystal of over 24 atoms, and those with Pr, Nd or a noble gas. Eleven electron barriers with those metals, seven of them Cr's, were then 0.77 eV off, or 0.43 without Cr on BN, which was 2.2 eV too low. Three more were stopped unfinished.", "properties": {"electron barrier": {"bar": "missed, with an error in a change of substrate of 0.63 eV, against a bar of 0.40 and 1.31 for predicting no change", "least_change_taken_as_resolved": "0.65 eV"}, "hole barrier": {"bar": "missed, with an error in a change of substrate of 0.80 eV, against a bar of 0.40 and 1.71 for predicting no change", "least_change_taken_as_resolved": "0.8 eV"}}, "failed": {"a barrier's change between two metals on one substrate": "an error of 0.44 eV, against a bar of 0.40 and 0.38 for predicting no change", "work of separation": "an error in a change of 1.04 J/m², against a bar of 0.45 and 0.54 for predicting no change"}}, "known_limit": "Against measurements of liquid metals on crystals with a gap, this method's works of separation did worse than predicting no change. They are those of ideal, clean faces, and can be many times the measured ones, above all on diamond, SiC and nitrides.", "warnings": ["Nothing tests how far the two crystals would react in time, or whether this interface could be grown. Other faces, endings or oxygen contents can give very different values."], "caution": "Some of these results are doubtful; see the notes after them.", "substrate": {"formula": "Ag3PO4", "space_group": "P-43n", "lattice_lengths_A": [5.982, 5.982, 5.982], "face": "(100)", "cells_in_the_ending": 2, "outer_planes_before_relaxing": "Ag, O₄ at 0.6 Å, Ag₄P₂ at 1.5 Å, O₄ at 2.4 Å", "on_the_relaxed_bare_face": "each element's outermost atom lies at a depth of 0.0 Å for Ag, 0.2 Å for O and 0.9 Å for P", "hse06_gap_eV": 1.77, "r2scan_rvv10_gap_without_spin_orbit_coupling_eV": 0.56, "spin_orbit_coupling_included": true, "bare_ionisation_energy_eV": 6.85, "bare_electron_affinity_eV": 5.09}, "film": {"formula": "NbN", "space_group": "Fm-3m", "lattice_lengths_A": [4.404, 4.404, 4.404], "face": "(100)", "cells_in_the_ending": 1, "outer_planes_before_relaxing": "NbN, NbN at 2.2 Å", "on_the_relaxed_bare_face": "each element's outermost atom lies at a depth of 0.0 Å for N and 0.4 Å for Nb", "note": "The lattice lengths are the unstrained crystal's, and the bare levels the strained film's.", "bare_work_function_eV": 3.39}, "fit": "8 cells of NbN(100) on 2 of Ag₃PO₄(100), with [010] along [011], in 71.6 Å² and 224 atoms; the film is strained by −4.0% and −4.0% in the plane and +1.7% along its normal", "values": {"electron_barrier_eV": 0.47, "hole_barrier_eV": 1.3, "work_of_separation_J_per_m2": 2.06, "shortest_distance_across_A": 2.06, "interface_dipole_eV": -2.17}, "standard_errors": {}, "definitions": {"electron_barrier_eV": "The substrate's conduction edge less the Fermi level.", "hole_barrier_eV": "The Fermi level less the substrate's valence edge.", "work_of_separation_J_per_m2": "The energy to part the interface into two relaxed slabs, with the film still strained.", "shortest_distance_across_A": "The shortest distance between an atom of the substrate and one of the film.", "interface_dipole_eV": "How far joining raises the film's levels against the substrate's, from where a common vacuum level puts them."}, "search": ["the learned potential PET-MAD, with D3's dispersion, relaxed 32 placings, and has a work of separation of 1.81 J/m² for this one", "Ag₃PO₄(100) is made neutral by a partly filled outer plane, and ends, before relaxing and in 2 cells of its face, in Ag, O₄ at 0.6 Å, Ag₄P₂ at 1.5 Å, O₄ at 2.4 Å", "NbN ends, before relaxing and in one cell of its face, in NbN, NbN at 2.2 Å"], "other_endings": [], "bonding": "shortest distance across 2.06 Å (Nb–O, the film's atom first); contacts within 1.17 times their covalent radii and 0.7 Å of both atoms' shortest: Nb–O 8.4 per nm² at 2.06–2.50 Å, Nb–Ag 4.2 per nm² at 2.94–3.15 Å", "structure": {"cell_A": [[5.982, 5.982, 0.0], [-5.982, 5.982, 0.0], [0.0, 0.0, 50.4]], "symbols": "Ag O O O O Ag Ag P Ag Ag P O O O O Ag Ag O O O O Ag Ag P Ag Ag P O O O O Ag Ag O O O O Ag Ag P Ag Ag P O O O O Ag Ag O O O O Ag Ag P Ag Ag P O O O O Ag Ag O O O O Ag Ag P Ag Ag P O O O O Ag Ag O O O O Ag Ag P Ag Ag P O O O O Ag Ag O O O O Ag Ag P Ag Ag P O O O O Ag Ag O O O O Ag Ag P Ag Ag P O O O O Ag Nb N Nb N Nb N Nb N Nb N Nb N Nb N Nb N Nb N Nb N Nb N Nb N Nb N Nb N Nb N Nb N Nb N Nb N Nb N Nb N Nb N Nb N Nb N Nb N Nb N Nb N Nb N Nb N Nb N Nb N Nb N Nb N Nb N Nb N Nb N Nb N Nb N Nb N Nb N Nb N Nb N Nb N Nb N Nb N Nb N Nb N Nb N Nb N", "substrate_atoms": 128, "positions_from_the_learned_potential_A": [[2.97, 5.97, 6.94], [2.2, 4.0, 7.04], [-1.96, 8.13, 7.1], [1.96, 9.79, 7.11], [3.77, 7.93, 7.04], [-0.01, 10.33, 8.04], [0.01, 7.54, 8.03], [-2.92, 8.98, 7.9], [0.11, 4.35, 8.0], [-0.11, 1.56, 8.0], [2.92, 8.94, 7.91], [-2.1, 9.85, 8.93], [2.02, 2.11, 8.68], [-2.01, 3.83, 8.68], [2.1, 8.08, 8.95], [2.99, 5.97, 9.76], [-2.99, 5.97, 9.38], [0.89, 5.08, 10.14], [-0.94, 6.82, 10.14], [-5.04, 5.12, 10.15], [5.09, 6.86, 10.14], [-1.57, 8.96, 11.02], [1.49, 2.96, 10.93], [-5.95, 5.99, 11.04], [-1.59, 3.01, 10.93], [1.47, 8.96, 11.03], [-0.04, 5.95, 11.03], [-0.85, 11.07, 11.93], [0.9, 0.95, 11.92], [-0.91, 5.02, 11.92], [0.84, 6.85, 11.93], [2.99, 5.98, 12.53], [-2.99, 5.98, 12.53], [2.1, 3.88, 13.13], [-2.1, 8.08, 13.13], [-3.88, 3.88, 13.13], [-2.1, 2.1, 13.13], [-0.0, 10.47, 14.03], [0.0, 7.48, 14.03], [2.99, 2.99, 14.03], [-0.0, 4.49, 14.03], [0.0, 1.5, 14.03], [-2.99, 2.99, 14.03], [3.88, 3.88, 14.92], [-3.88, 8.08, 14.92], [-2.1, 3.88, 14.92], [2.1, 8.08, 14.92], [2.99, 5.98, 15.52], [-2.99, 5.98, 15.52], [0.89, 5.09, 16.12], [-0.89, 6.88, 16.12], [-5.09, 5.09, 16.12], [-0.89, 0.89, 16.12], [-1.5, 8.97, 17.02], [1.5, 2.99, 17.02], [0.0, 0.0, 17.02], [-1.5, 2.99, 17.02], [1.5, 8.97, 17.02], [0.0, 5.98, 17.02], [5.09, 5.09, 17.91], [0.89, 0.89, 17.91], [-0.89, 5.09, 17.91], [0.89, 6.88, 17.91], [2.99, 5.98, 18.51], [-2.99, 5.98, 18.51], [2.1, 3.88, 19.12], [-2.1, 8.08, 19.12], [-3.88, 3.88, 19.12], [-2.1, 2.1, 19.12], [-0.0, 10.47, 20.01], [0.0, 7.48, 20.01], [2.99, 2.99, 20.01], [-0.0, 4.49, 20.01], [0.0, 1.5, 20.01], [-2.99, 2.99, 20.01], [3.88, 3.88, 20.9], [-3.88, 8.08, 20.9], [-2.1, 3.88, 20.9], [2.1, 8.08, 20.9], [2.99, 5.98, 21.5], [-2.99, 5.98, 21.5], [0.89, 5.09, 22.11], [-0.89, 6.88, 22.11], [-5.09, 5.09, 22.11], [-0.89, 0.89, 22.11], [-1.5, 8.97, 23.0], [1.5, 2.99, 23.0], [0.0, 0.0, 23.0], [-1.5, 2.99, 23.0], [1.5, 8.97, 23.0], [0.0, 5.98, 23.0], [5.09, 5.09, 23.89], [0.89, 0.89, 23.89], [-0.89, 5.09, 23.89], [0.89, 6.88, 23.89], [2.99, 5.98, 24.5], [-2.99, 5.98, 24.5], [2.0, 3.92, 25.23], [-2.11, 8.18, 25.1], [-3.72, 3.84, 25.01], [3.98, 7.98, 25.14], [0.16, 10.77, 25.87], [-0.13, 7.9, 26.05], [2.9, 2.95, 26.06], [-0.22, 4.55, 26.14], [-0.18, 1.58, 26.54], [2.99, 8.83, 25.98], [3.71, 3.73, 27.13], [-3.99, 7.89, 26.74], [-2.17, 3.64, 27.03], [1.92, 7.97, 26.68], [2.14, 5.67, 27.18], [-3.58, 5.66, 27.23], [0.78, 5.62, 29.0], [-1.29, 6.32, 27.71], [4.09, 6.76, 27.93], [2.58, 7.45, 29.89], [-2.91, 8.58, 29.17], [0.49, 3.27, 28.8], [3.93, 6.84, 29.42], [-3.6, 3.77, 29.15], [-0.19, 10.35, 28.45], [-0.66, 6.13, 29.09], [4.23, 5.39, 29.99], [-0.98, 1.81, 30.03], [-1.39, 5.03, 29.94], [-0.81, 7.5, 29.86], [-4.69, 6.51, 29.48], [-2.52, 3.39, 43.13], [-4.01, 4.88, 43.46], [-4.02, 4.89, 41.2], [-2.52, 3.39, 40.94], [-2.52, 3.39, 38.75], [-4.02, 4.89, 38.76], [-3.97, 4.95, 36.64], [-2.59, 3.35, 36.39], [-2.58, 3.35, 34.1], [-3.98, 4.94, 34.32], [-4.07, 4.87, 32.08], [-2.54, 3.41, 31.89], [0.47, 6.38, 43.13], [-1.02, 7.87, 43.46], [-1.03, 7.88, 41.2], [0.47, 6.38, 40.94], [0.47, 6.39, 38.75], [-1.03, 7.88, 38.76], [-0.98, 7.94, 36.63], [0.41, 6.34, 36.39], [0.4, 6.35, 34.09], [-0.99, 7.93, 34.32], [-0.97, 7.83, 31.96], [0.52, 6.34, 31.91], [3.46, 6.38, 43.13], [1.97, 7.87, 43.46], [1.96, 7.88, 41.2], [3.46, 6.38, 40.94], [3.46, 6.39, 38.75], [1.96, 7.88, 38.76], [1.89, 7.84, 36.63], [3.52, 6.46, 36.47], [3.53, 6.45, 34.23], [1.91, 7.83, 34.29], [1.98, 7.89, 31.98], [3.43, 6.4, 32.17], [-5.51, 6.38, 43.13], [-1.02, 1.89, 43.46], [-1.03, 1.9, 41.2], [-5.51, 6.38, 40.94], [-5.51, 6.39, 38.75], [-1.03, 1.9, 38.76], [-0.96, 1.98, 36.64], [-5.57, 6.34, 36.39], [-5.58, 6.34, 34.12], [-0.98, 1.97, 34.41], [-1.0, 1.93, 32.11], [-5.53, 6.38, 31.92], [0.47, 3.39, 43.13], [-1.02, 4.88, 43.46], [-1.03, 4.89, 41.2], [0.47, 3.39, 40.94], [0.47, 3.39, 38.75], [-1.03, 4.89, 38.76], [-1.08, 4.84, 36.63], [0.53, 3.47, 36.37], [0.5, 3.44, 34.08], [-1.08, 4.84, 34.35], [-1.07, 4.91, 32.0], [0.45, 3.42, 31.81], [-2.52, 9.37, 43.13], [1.97, 4.88, 43.46], [1.96, 4.89, 41.2], [-2.52, 9.37, 40.94], [-2.52, 9.38, 38.75], [1.96, 4.89, 38.76], [2.02, 4.95, 36.64], [-2.58, 9.33, 36.36], [-2.56, 9.33, 34.08], [2.01, 4.95, 34.33], [1.95, 4.83, 32.14], [-2.51, 9.35, 31.82], [0.47, 9.37, 43.13], [-1.02, 10.86, 43.46], [-1.03, 10.87, 41.2], [0.47, 9.37, 40.94], [0.47, 9.38, 38.75], [-1.03, 10.87, 38.76], [-1.08, 10.81, 36.63], [0.52, 9.44, 36.35], [0.5, 9.41, 34.02], [-1.07, 10.81, 34.33], [4.89, 4.91, 32.02], [0.44, 9.39, 31.76], [-2.52, 6.38, 43.13], [-4.01, 7.87, 43.46], [-4.02, 7.88, 41.2], [-2.52, 6.38, 40.94], [-2.52, 6.39, 38.75], [-4.02, 7.88, 38.76], [-4.08, 7.84, 36.63], [-2.48, 6.44, 36.4], [-2.47, 6.43, 34.11], [-4.07, 7.83, 34.33], [-4.03, 7.92, 32.04], [-2.57, 6.4, 31.97]], "relaxed_positions_A": [[2.97, 5.97, 6.94], [2.2, 4.0, 7.04], [-1.96, 8.13, 7.1], [1.96, 9.79, 7.11], [3.77, 7.93, 7.04], [-0.01, 10.33, 8.04], [0.01, 7.54, 8.03], [-2.92, 8.98, 7.9], [0.11, 4.35, 8.0], [-0.11, 1.56, 8.0], [2.92, 8.94, 7.91], [-2.1, 9.85, 8.93], [2.02, 2.11, 8.68], [-2.01, 3.83, 8.68], [2.1, 8.08, 8.95], [2.99, 5.97, 9.76], [-2.99, 5.97, 9.38], [0.89, 5.08, 10.14], [-0.94, 6.82, 10.14], [-5.04, 5.12, 10.15], [5.09, 6.86, 10.14], [-1.57, 8.96, 11.02], [1.49, 2.96, 10.93], [-5.95, 5.99, 11.04], [-1.59, 3.01, 10.93], [1.47, 8.96, 11.03], [-0.04, 5.95, 11.03], [-0.85, 11.07, 11.93], [0.9, 0.95, 11.92], [-0.91, 5.02, 11.92], [0.84, 6.85, 11.93], [2.99, 5.98, 12.53], [-2.99, 5.98, 12.53], [2.1, 3.88, 13.13], [-2.1, 8.08, 13.13], [-3.88, 3.88, 13.13], [-2.1, 2.1, 13.13], [0.0, 10.47, 14.03], [0.0, 7.48, 14.03], [2.99, 2.99, 14.03], [0.0, 4.49, 14.03], [0.0, 1.5, 14.03], [-2.99, 2.99, 14.03], [3.88, 3.88, 14.92], [-3.88, 8.08, 14.92], [-2.1, 3.88, 14.92], [2.1, 8.08, 14.92], [2.99, 5.98, 15.52], [-2.99, 5.98, 15.52], [0.89, 5.09, 16.12], [-0.89, 6.88, 16.12], [-5.09, 5.09, 16.12], [-0.89, 0.89, 16.12], [-1.5, 8.97, 17.02], [1.5, 2.99, 17.02], [0.0, 0.0, 17.02], [-1.5, 2.99, 17.02], [1.5, 8.97, 17.02], [0.0, 5.98, 17.02], [5.09, 5.09, 17.91], [0.89, 0.89, 17.91], [-0.89, 5.09, 17.91], [0.89, 6.88, 17.91], [2.99, 5.98, 18.51], [-2.99, 5.98, 18.51], [2.1, 3.88, 19.12], [-2.1, 8.08, 19.12], [-3.88, 3.88, 19.12], [-2.1, 2.1, 19.12], [0.0, 10.47, 20.01], [0.0, 7.48, 20.01], [2.99, 2.99, 20.01], [0.0, 4.49, 20.01], [0.0, 1.5, 20.01], [-2.99, 2.99, 20.01], [3.88, 3.88, 20.9], [-3.88, 8.08, 20.9], [-2.1, 3.88, 20.9], [2.1, 8.08, 20.9], [2.99, 5.98, 21.5], [-2.99, 5.98, 21.5], [0.89, 5.09, 22.11], [-0.89, 6.88, 22.11], [-5.09, 5.09, 22.11], [-0.89, 0.89, 22.11], [-1.5, 8.97, 23.0], [1.5, 2.99, 23.0], [0.0, 0.0, 23.0], [-1.5, 2.99, 23.0], [1.5, 8.97, 23.0], [0.0, 5.98, 23.0], [5.09, 5.09, 23.89], [0.89, 0.89, 23.89], [-0.89, 5.09, 23.89], [0.89, 6.88, 23.89], [2.99, 5.98, 24.5], [-2.99, 5.98, 24.5], [2.14, 3.84, 25.11], [-1.49, 8.84, 25.36], [-3.26, 3.72, 24.76], [4.16, 7.74, 25.36], [0.47, 10.31, 25.82], [-0.25, 6.93, 25.93], [3.1, 2.98, 26.01], [-0.04, 3.95, 25.8], [0.17, 1.08, 26.41], [3.15, 8.76, 25.94], [3.23, 3.72, 27.37], [-3.49, 7.58, 26.21], [-2.07, 3.66, 26.98], [1.83, 8.17, 26.49], [1.71, 5.62, 27.31], [-3.47, 5.55, 27.45], [0.64, 5.56, 29.6], [-1.11, 6.15, 27.81], [3.52, 6.98, 27.99], [2.01, 7.79, 29.93], [-3.62, 8.65, 29.14], [-0.24, 3.17, 28.46], [3.34, 7.12, 29.47], [-4.92, 3.43, 28.45], [-1.01, 11.04, 27.98], [-0.78, 6.11, 29.3], [3.54, 5.66, 30.02], [-1.52, 2.01, 30.09], [-1.78, 5.18, 30.04], [-1.06, 7.57, 29.84], [-5.18, 6.51, 29.34], [-3.02, 3.63, 43.23], [-4.52, 5.13, 43.55], [-4.53, 5.13, 41.3], [-3.03, 3.64, 41.04], [-3.03, 3.64, 38.85], [-4.53, 5.13, 38.85], [-4.64, 5.05, 36.72], [-3.03, 3.64, 36.55], [-3.02, 3.66, 34.18], [-4.56, 5.12, 34.24], [-4.59, 5.05, 32.06], [-3.04, 3.62, 31.93], [-0.03, 6.62, 43.23], [-1.53, 8.12, 43.55], [-1.53, 8.12, 41.3], [-0.04, 6.63, 41.04], [-0.04, 6.63, 38.85], [-1.54, 8.12, 38.85], [-1.55, 8.21, 36.73], [-0.03, 6.63, 36.56], [-0.04, 6.59, 34.27], [-1.53, 8.1, 34.01], [-1.46, 8.15, 31.78], [-0.02, 6.59, 32.15], [2.96, 6.62, 43.23], [1.46, 8.12, 43.55], [1.46, 8.12, 41.3], [2.95, 6.63, 41.04], [2.95, 6.63, 38.85], [1.46, 8.12, 38.85], [1.33, 8.24, 36.72], [2.95, 6.7, 36.7], [2.99, 6.56, 34.47], [1.49, 8.1, 34.28], [1.47, 8.15, 32.03], [2.94, 6.63, 32.34], [-6.01, 6.62, 43.23], [-1.53, 2.13, 43.55], [-1.53, 2.14, 41.3], [-6.02, 6.63, 41.04], [-6.02, 6.63, 38.85], [-1.54, 2.14, 38.85], [-1.44, 2.21, 36.74], [-6.0, 6.64, 36.57], [-6.1, 6.6, 34.27], [-1.56, 2.17, 34.47], [-1.5, 2.17, 32.18], [-6.05, 6.59, 32.1], [-0.03, 3.63, 43.23], [-1.53, 5.13, 43.55], [-1.53, 5.13, 41.3], [-0.04, 3.64, 41.04], [-0.04, 3.64, 38.85], [-1.54, 5.13, 38.85], [-1.46, 5.09, 36.74], [0.03, 3.64, 36.27], [-0.03, 3.58, 34.04], [-1.5, 5.08, 34.45], [-1.55, 5.05, 32.12], [-0.04, 3.61, 31.73], [-3.02, 9.61, 43.23], [1.46, 5.13, 43.55], [1.46, 5.13, 41.3], [-3.03, 9.62, 41.04], [-3.03, 9.62, 38.85], [1.46, 5.13, 38.85], [1.54, 5.05, 36.7], [-3.0, 9.61, 36.0], [-3.05, 9.58, 33.83], [1.45, 5.09, 34.1], [1.44, 5.04, 31.91], [-3.04, 9.53, 31.47], [-0.03, 9.61, 43.23], [-1.53, 11.11, 43.55], [-1.53, 11.11, 41.3], [-0.04, 9.62, 41.04], [-0.04, 9.62, 38.85], [-1.54, 11.11, 38.85], [-1.55, 11.03, 36.7], [-0.1, 9.61, 36.04], [-0.04, 9.58, 33.9], [-1.55, 11.05, 33.96], [4.38, 5.02, 31.82], [-0.03, 9.63, 31.52], [-3.02, 6.62, 43.23], [-4.52, 8.12, 43.55], [-4.53, 8.12, 41.3], [-3.03, 6.63, 41.04], [-3.03, 6.63, 38.85], [-4.53, 8.12, 38.85], [-4.44, 8.21, 36.71], [-3.03, 6.58, 36.55], [-3.0, 6.6, 34.27], [-4.54, 8.07, 34.22], [-4.52, 8.15, 31.9], [-3.03, 6.6, 32.15]], "largest_force_eV_per_A": 0.338}, "notes_on_the_results": {"warnings": ["Ag₃PO₄'s bare levels, and so the dipole, are those of its partly filled plane, and may be far from a real surface's. So may the line-up, where the crystals hardly bond.", "The joined cell has rearranged, moving an atom of O in Ag₃PO₄ by 3.8 Å, and another search could end elsewhere.", "The crystals have begun to react or mix, and the values include that. These atoms have lost at least half of their shortest bonds to their own crystal, and are bonded to the other: 1 Ag of Ag₃PO₄ (from O to Nb).", "Alone, the slab of Ag₃PO₄ has rearranged, moving an atom of O by 1.4 Å. Its bare levels are that slab's, and the work is measured against it.", "Relaxation hadn't settled in the joined cell (0.34 eV/Å)."]}, "run_times": ["structure search with the learned potential PET-MAD and D3 (224 atoms): 762 s on 16 vCPUs (AMD EPYC).", "r²SCAN+rVV10 potentials and edges of a bulk crystal in our DFT code (16 atoms): 12 s on 16 vCPUs (Intel Xeon).", "HSE06 band edges of a bulk crystal in our DFT code (16 atoms): 15 s on 16 vCPUs (AMD EPYC).", "r²SCAN+rVV10 relaxation of a slab in our DFT code, 5 runs (96 to 224 atoms): 120 to 2,548 s each on 16 vCPUs (Intel Xeon).", "r²SCAN+rVV10 single point of a slab in our DFT code (224 atoms): 249 s on 60 vCPUs (Intel Xeon).", "r²SCAN+rVV10 single point of a slab in our DFT code, 2 runs (96 to 128 atoms): 90 to 199 s each on 16 vCPUs (Intel Xeon)."]}